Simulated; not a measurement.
{"material": "Cmcm DyCl₃(001) on P6₃mc GaN(10-10)", "family": "junctions of semiconductors and insulators", "design": {"substrate": "GaN", "film": "DyCl3", "fit": 1}, "method": "One abrupt interface between two stoichiometric slabs in vacuum, at 0 K, with the film strained to the substrate. Indices are on the axes of each space group's standard setting. Each crystal was relaxed beforehand in r²SCAN+rVV10 in VASP. The learned potential PET-MAD ranked its faces and endings, and with D3 chose the arrangement, and but for magnetic metals and some other magnets set the film's thinning and inner displacements and each slab's far face, which DFT holds as they are. r²SCAN+rVV10 in our DFT code (PAW, 480 eV, dipole correction) relaxed up to 6 Å on each side of the interface, and the same atoms of each slab alone, for up to three pairs of endings. The values are those of the pair with the highest work of separation less the cost of its two cuts, which is the potential's less what the bare slabs gain in DFT. Band edges are those of the unstrained bulk crystals in HSE06, plus any spin–orbit shift from r²SCAN in VASP, lined up by the atoms' potentials in each slab's middle, and followed to the interface along any field there.", "check_against_measurements": {"summary": "The valence offsets were compared with published measurements on 103 pairs, whatever face was measured, and the conduction offsets on 40, many of them derived from measured gaps. They were 0.91 and 0.93 eV off (root mean square). Half of the valence offsets were within 0.38 eV, but 19 missed by over 1 eV, and the worst by 3.9 eV. Sorted afterwards, those with a face that is said to be made neutral by a partly filled plane, or with a warning of a field, did no better than predicting no change, and those with a gap of over 6 eV were about 1.2 eV off. The work and the dipole are unchecked. About a fifth of the library was added after this comparison: most of its magnets, ordered alloys and semimetals, every crystal of over 24 atoms, and those with Pr, Nd or a noble gas.", "properties": {"valence offset": {"bar": "missed, with a mean error in a change of 0.92 eV, against a bar of 0.35 and 1.76 for predicting no change", "least_change_taken_as_resolved": "0.95 eV"}, "conduction offset": {"bar": "missed, with a mean error in a change of 0.70 eV, against a bar of 0.35 and 1.42 for predicting no change", "least_change_taken_as_resolved": "0.95 eV"}}}, "known_limit": "Where our DFT code holds a lanthanide's 4f shell in the core, it uses pslibrary's PAW files with an added f projector. That projector was set by agreement with VASP, so a repeat in VASP isn't wholly independent.", "warnings": ["The 4f electrons of Dy are held in the core, as for a trivalent atom, by pslibrary's PAW files with an added f projector that was set by agreement with VASP.", "Nothing tests how far the two crystals would react in time, or whether this interface could be grown. Other faces, endings or oxygen contents can give very different values."], "caution": "Some of these results are doubtful; see the notes after them.", "substrate": {"formula": "GaN", "space_group": "P6_3mc", "lattice_lengths_A": [3.182, 3.182, 5.183], "face": "(10-10)", "cells_in_the_ending": 1, "outer_planes_before_relaxing": "GaN, GaN at 0.9 Å, GaN at 2.8 Å", "on_the_relaxed_bare_face": "each element's outermost atom lies at a depth of 0.0 Å for N and 0.2 Å for Ga", "hse06_gap_eV": 3.2, "r2scan_rvv10_gap_without_spin_orbit_coupling_eV": 2.32, "spin_orbit_coupling_included": true, "bare_ionisation_energy_eV": 6.54, "bare_electron_affinity_eV": 3.34}, "film": {"formula": "DyCl3", "space_group": "Cmcm", "lattice_lengths_A": [3.777, 11.799, 8.463], "face": "(001)", "cells_in_the_ending": 1, "outer_planes_before_relaxing": "Cl, DyCl at 1.6 Å", "on_the_relaxed_bare_face": "each element's outermost atom lies at a depth of 0.0 Å for Cl and 1.7 Å for Dy", "note": "The lattice lengths are the unstrained crystal's, and the bare levels the strained film's.", "hse06_gap_eV": 4.78, "r2scan_rvv10_gap_without_spin_orbit_coupling_eV": 3.98, "spin_orbit_coupling_included": true, "bare_ionisation_energy_eV": 8.6, "bare_electron_affinity_eV": 3.82}, "fit": "3 cells of DyCl₃(001) on 4 of GaN(10-10), with [1-10] along [1-210], in 66.0 Å² and 172 atoms; the film is strained by +3.2% and −4.3% in the plane and +1.6% along its normal", "values": {"valence_offset_eV": -0.35, "conduction_offset_eV": 1.23, "work_of_separation_J_per_m2": 0.48, "shortest_distance_across_A": 2.34, "interface_dipole_eV": 1.72, "alignment": "straddling (type I), with the lower conduction edge in GaN and the higher valence edge in GaN"}, "standard_errors": {}, "definitions": {"valence_offset_eV": "The film's valence edge less the substrate's.", "conduction_offset_eV": "The film's conduction edge less the substrate's.", "work_of_separation_J_per_m2": "The energy to part the interface into two relaxed slabs, with the film still strained.", "shortest_distance_across_A": "The shortest distance between an atom of the substrate and one of the film.", "interface_dipole_eV": "How far joining raises the film's levels against the substrate's, from where a common vacuum level puts them."}, "search": ["the learned potential PET-MAD, with D3's dispersion, relaxed 32 placings, and has a work of separation of 0.50 J/m² for this one", "GaN ends, before relaxing and in one cell of its face, in GaN, GaN at 0.9 Å, GaN at 2.8 Å", "DyCl₃ ends, before relaxing and in one cell of its face, in Cl, DyCl at 1.6 Å", "the potential has no spin, and was given Y in place of Dy"], "other_endings": [], "bonding": "shortest distance across 2.34 Å (Dy–N, the film's atom first); contacts within 1.17 times their covalent radii and 0.7 Å of both atoms' shortest: Dy–N 3.0 per nm² at 2.34–2.37 Å, Cl–Ga 4.5 per nm² at 2.42–2.57 Å, Dy–Ga 1.5 per nm² at 2.94 Å", "structure": {"cell_A": [[-6.365, 0.0, 0.0], [-3.182, -10.366, 0.0], [0.0, 0.0, 53.76]], "symbols": "Ga N Ga N Ga N Ga N Ga N Ga N Ga N Ga N Ga N Ga N Ga N Ga N Ga N Ga N Ga N Ga N Ga N Ga N Ga N Ga N Ga N Ga N Ga N Ga N Ga N Ga N Ga N Ga N Ga N Ga N Ga N Ga N Ga N Ga N Ga N Ga N Ga N Ga N Ga N Ga N Ga N Ga N Ga N Ga N Ga N Ga N Ga N Ga N Ga N Ga N Ga N Ga N Ga N Ga N Ga N Ga N Cl Dy Cl Cl Cl Dy Cl Cl Cl Dy Cl Cl Cl Dy Cl Cl Cl Dy Cl Cl Cl Dy Cl Cl Cl Dy Cl Cl Cl Dy Cl Cl Cl Dy Cl Cl Cl Dy Cl Cl Cl Dy Cl Cl Cl Dy Cl Cl Cl Dy Cl Cl Cl Dy Cl Cl Cl Dy Cl Cl", "substrate_atoms": 112, "positions_from_the_learned_potential_A": [[-3.18, -0.17, 6.99], [-3.18, -1.96, 6.73], [-4.77, -2.58, 7.53], [-4.77, -4.52, 7.61], [-4.77, -0.02, 9.51], [-4.77, -1.96, 9.45], [-6.36, -2.58, 10.36], [-6.37, -4.54, 10.37], [-3.18, -0.0, 12.21], [-3.18, -1.95, 12.21], [-4.77, -2.59, 13.13], [-4.77, -4.54, 13.13], [-4.77, -0.0, 14.96], [-4.77, -1.95, 14.96], [-6.36, -2.59, 15.88], [-6.36, -4.54, 15.88], [-3.18, -0.0, 17.72], [-3.18, -1.95, 17.72], [-4.77, -2.59, 18.64], [-4.77, -4.54, 18.64], [-7.95, -10.35, 20.48], [-4.78, -1.95, 20.48], [-6.38, -2.58, 21.36], [-6.36, -4.52, 21.32], [-6.38, -10.34, 23.29], [-3.22, -1.95, 23.27], [-4.82, -2.63, 24.01], [-4.87, -4.52, 24.21], [-6.37, -0.17, 6.99], [-6.36, -1.96, 6.73], [-1.59, -2.58, 7.53], [-1.59, -4.52, 7.61], [-1.59, -0.02, 9.51], [-1.59, -1.96, 9.45], [-3.18, -2.58, 10.36], [-3.18, -4.54, 10.37], [-6.36, -0.0, 12.21], [-6.36, -1.95, 12.21], [-1.59, -2.59, 13.13], [-1.59, -4.54, 13.13], [-1.59, -0.0, 14.96], [-1.59, -1.95, 14.96], [-3.18, -2.59, 15.88], [-3.18, -4.54, 15.88], [-6.36, -0.0, 17.72], [-6.36, -1.95, 17.72], [-1.59, -2.59, 18.64], [-1.59, -4.54, 18.64], [-4.77, -10.35, 20.48], [-1.61, -1.95, 20.48], [-3.2, -2.6, 21.37], [-3.19, -4.55, 21.46], [-9.53, -10.33, 23.27], [-6.41, -1.94, 23.25], [-1.64, -2.68, 23.99], [-1.49, -4.57, 24.12], [-3.18, -5.35, 6.99], [-3.18, -7.14, 6.73], [-4.77, -7.76, 7.53], [-4.77, -9.71, 7.61], [-4.77, -5.2, 9.51], [-4.77, -7.14, 9.45], [-6.36, -7.76, 10.36], [-6.37, -9.72, 10.37], [-3.18, -5.18, 12.21], [-3.18, -7.14, 12.21], [-4.77, -7.77, 13.13], [-4.77, -9.73, 13.13], [-4.77, -5.18, 14.96], [-4.77, -7.14, 14.96], [-6.36, -7.77, 15.88], [-6.36, -9.73, 15.88], [-3.18, -5.18, 17.72], [-3.18, -7.14, 17.72], [-4.77, -7.77, 18.64], [-4.77, -9.73, 18.64], [-4.75, -5.18, 20.47], [-4.76, -7.13, 20.49], [-6.37, -7.82, 21.34], [-6.36, -9.75, 21.37], [-3.19, -5.16, 23.38], [-3.15, -7.09, 23.3], [-4.75, -7.94, 23.84], [-4.77, -9.73, 24.05], [-6.37, -5.35, 6.99], [-6.36, -7.14, 6.73], [-7.95, -7.76, 7.53], [-7.96, -9.71, 7.61], [-7.96, -5.2, 9.51], [-7.96, -7.14, 9.45], [-3.18, -7.76, 10.36], [-3.18, -9.72, 10.37], [-6.36, -5.18, 12.21], [-6.36, -7.14, 12.21], [-7.96, -7.77, 13.13], [-7.96, -9.73, 13.13], [-7.96, -5.18, 14.96], [-7.96, -7.14, 14.96], [-3.18, -7.77, 15.88], [-3.18, -9.73, 15.88], [-6.36, -5.18, 17.72], [-6.36, -7.14, 17.72], [-7.96, -7.77, 18.64], [-7.96, -9.73, 18.64], [-1.62, -5.17, 20.47], [-7.95, -7.12, 20.48], [-3.16, -7.79, 21.37], [-3.18, -9.73, 21.37], [-6.35, -5.19, 23.09], [-6.34, -7.12, 23.21], [-7.92, -7.9, 24.04], [-7.96, -9.73, 24.07], [-6.75, -6.59, 47.03], [-5.27, -8.03, 45.33], [-3.95, -5.74, 45.49], [-7.05, -6.69, 43.78], [-4.12, -7.68, 42.62], [-5.9, -6.34, 41.04], [-7.19, -8.62, 41.04], [-4.11, -7.67, 39.48], [-7.02, -6.68, 38.31], [-5.23, -8.01, 36.74], [-3.94, -5.73, 36.75], [-7.02, -6.68, 35.18], [-4.11, -7.67, 34.01], [-5.9, -6.34, 32.45], [-7.19, -8.62, 32.44], [-4.15, -7.65, 30.82], [-7.2, -6.67, 29.69], [-5.53, -8.03, 28.37], [-4.4, -5.92, 27.25], [-7.52, -7.06, 26.31], [-5.69, -10.05, 47.03], [-1.03, -1.12, 45.33], [-2.89, -9.2, 45.49], [-5.99, -10.14, 43.78], [-6.24, -0.77, 42.62], [-4.84, -9.79, 41.04], [-2.95, -1.71, 41.04], [-6.24, -0.76, 39.48], [-5.96, -10.13, 38.31], [-0.98, -1.1, 36.74], [-2.88, -9.19, 36.75], [-5.96, -10.13, 35.18], [-6.23, -0.76, 34.01], [-4.84, -9.79, 32.45], [-2.95, -1.71, 32.44], [-6.2, -0.77, 30.82], [-6.03, -10.2, 29.91], [-1.14, -1.13, 28.27], [-3.11, -9.2, 27.99], [-6.11, -10.1, 26.86], [-1.44, -3.14, 47.03], [-6.33, -4.58, 45.33], [-5.01, -2.28, 45.49], [-1.75, -3.23, 43.78], [-5.18, -4.23, 42.62], [-6.97, -2.88, 41.04], [-1.89, -5.16, 41.04], [-5.18, -4.22, 39.48], [-1.72, -3.22, 38.31], [-6.29, -4.56, 36.74], [-5.0, -2.28, 36.75], [-1.72, -3.22, 35.18], [-5.17, -4.22, 34.01], [-6.97, -2.88, 32.45], [-1.89, -5.16, 32.44], [-5.19, -4.24, 30.93], [-1.68, -3.23, 29.6], [-6.39, -4.66, 25.98], [-5.36, -2.19, 26.53], [-2.13, -2.85, 26.39]], "relaxed_positions_A": [[-3.18, -0.17, 6.99], [-3.18, -1.96, 6.73], [-4.77, -2.58, 7.53], [-4.77, -4.52, 7.61], [-4.77, -0.02, 9.51], [-4.77, -1.96, 9.45], [-6.36, -2.58, 10.36], [-6.37, -4.54, 10.37], [-3.18, -0.0, 12.21], [-3.18, -1.95, 12.21], [-4.77, -2.59, 13.13], [-4.77, -4.54, 13.13], [-4.77, -0.0, 14.96], [-4.77, -1.95, 14.96], [-6.36, -2.59, 15.88], [-6.36, -4.54, 15.88], [-3.18, -0.0, 17.72], [-3.18, -1.95, 17.72], [-4.77, -2.59, 18.64], [-4.77, -4.54, 18.64], [-7.96, -10.36, 20.48], [-4.78, -1.95, 20.48], [-6.38, -2.58, 21.36], [-6.36, -4.52, 21.32], [-6.38, -10.34, 23.3], [-3.22, -1.96, 23.26], [-4.82, -2.63, 24.04], [-4.87, -4.52, 24.2], [-6.37, -0.17, 6.99], [-6.36, -1.96, 6.73], [-1.59, -2.58, 7.53], [-1.59, -4.52, 7.61], [-1.59, -0.02, 9.51], [-1.59, -1.96, 9.45], [-3.18, -2.58, 10.36], [-3.18, -4.54, 10.37], [-6.36, -0.0, 12.21], [-6.36, -1.95, 12.21], [-1.59, -2.59, 13.13], [-1.59, -4.54, 13.13], [-1.59, -0.0, 14.96], [-1.59, -1.95, 14.96], [-3.18, -2.59, 15.88], [-3.18, -4.54, 15.88], [-6.36, -0.0, 17.72], [-6.36, -1.95, 17.72], [-1.59, -2.59, 18.64], [-1.59, -4.54, 18.64], [-4.77, -10.36, 20.48], [-1.61, -1.95, 20.48], [-3.2, -2.6, 21.38], [-3.19, -4.55, 21.46], [-9.53, -10.33, 23.28], [-6.4, -1.93, 23.24], [-1.63, -2.67, 23.99], [-1.49, -4.57, 24.12], [-3.18, -5.35, 6.99], [-3.18, -7.14, 6.73], [-4.77, -7.76, 7.53], [-4.77, -9.71, 7.61], [-4.77, -5.2, 9.51], [-4.77, -7.14, 9.45], [-6.36, -7.76, 10.36], [-6.37, -9.72, 10.37], [-3.18, -5.18, 12.21], [-3.18, -7.14, 12.21], [-4.77, -7.77, 13.13], [-4.77, -9.73, 13.13], [-4.77, -5.18, 14.96], [-4.77, -7.14, 14.96], [-6.36, -7.77, 15.88], [-6.36, -9.73, 15.88], [-3.18, -5.18, 17.72], [-3.18, -7.14, 17.72], [-4.77, -7.77, 18.64], [-4.77, -9.73, 18.64], [-4.75, -5.18, 20.47], [-4.76, -7.13, 20.48], [-6.36, -7.82, 21.35], [-6.36, -9.75, 21.37], [-3.19, -5.16, 23.39], [-3.15, -7.09, 23.29], [-4.75, -7.93, 23.87], [-4.76, -9.72, 24.03], [-6.37, -5.35, 6.99], [-6.36, -7.14, 6.73], [-7.95, -7.76, 7.53], [-7.96, -9.71, 7.61], [-7.96, -5.2, 9.51], [-7.96, -7.14, 9.45], [-3.18, -7.76, 10.36], [-3.18, -9.72, 10.37], [-6.36, -5.18, 12.21], [-6.36, -7.14, 12.21], [-7.96, -7.77, 13.13], [-7.96, -9.73, 13.13], [-7.96, -5.18, 14.96], [-7.96, -7.14, 14.96], [-3.18, -7.77, 15.88], [-3.18, -9.73, 15.88], [-6.36, -5.18, 17.72], [-6.36, -7.14, 17.72], [-7.96, -7.77, 18.64], [-7.96, -9.73, 18.64], [-1.61, -5.17, 20.48], [-7.95, -7.12, 20.48], [-3.16, -7.79, 21.38], [-3.18, -9.73, 21.36], [-6.35, -5.2, 23.1], [-6.34, -7.12, 23.2], [-7.92, -7.9, 24.05], [-7.96, -9.72, 24.06], [-6.74, -6.59, 46.99], [-5.26, -8.03, 45.29], [-3.94, -5.74, 45.45], [-7.05, -6.69, 43.74], [-4.12, -7.68, 42.58], [-5.9, -6.33, 41.0], [-7.19, -8.61, 41.0], [-4.11, -7.67, 39.44], [-7.01, -6.67, 38.26], [-5.22, -8.01, 36.7], [-3.93, -5.73, 36.7], [-7.01, -6.67, 35.14], [-4.11, -7.67, 33.97], [-5.9, -6.33, 32.4], [-7.19, -8.61, 32.4], [-4.14, -7.65, 30.76], [-7.2, -6.66, 29.65], [-5.52, -8.03, 28.37], [-4.39, -5.95, 27.18], [-7.51, -7.06, 26.29], [-5.68, -10.05, 46.99], [-1.02, -1.12, 45.29], [-2.88, -9.19, 45.45], [-5.99, -10.14, 43.74], [-6.24, -0.77, 42.58], [-4.84, -9.79, 41.0], [-2.94, -1.7, 41.0], [-6.23, -0.76, 39.44], [-5.95, -10.13, 38.26], [-0.98, -1.1, 36.7], [-2.87, -9.18, 36.7], [-5.95, -10.13, 35.14], [-6.23, -0.76, 33.97], [-4.84, -9.79, 32.4], [-2.94, -1.7, 32.4], [-6.2, -0.77, 30.77], [-6.04, -10.19, 29.88], [-1.15, -1.1, 28.28], [-3.09, -9.19, 27.97], [-6.09, -10.08, 26.83], [-1.44, -3.14, 46.99], [-6.32, -4.57, 45.29], [-5.0, -2.28, 45.45], [-1.74, -3.23, 43.74], [-5.18, -4.22, 42.58], [-6.96, -2.88, 41.0], [-1.88, -5.16, 41.0], [-5.17, -4.21, 39.44], [-1.71, -3.22, 38.26], [-6.28, -4.55, 36.7], [-4.99, -2.27, 36.7], [-1.71, -3.22, 35.14], [-5.17, -4.21, 33.97], [-6.96, -2.88, 32.4], [-1.88, -5.16, 32.4], [-5.19, -4.24, 30.88], [-1.69, -3.24, 29.56], [-6.39, -4.64, 25.98], [-5.32, -2.19, 26.52], [-2.1, -2.82, 26.37]], "largest_force_eV_per_A": 0.042}, "notes_on_the_results": {"warnings": ["The joined cell has rearranged, moving an atom of Dy in DyCl₃ by 2.1 Å, and another search could end elsewhere."]}, "run_times": ["structure search with the learned potential PET-MAD and D3 (172 atoms): 326 s on 16 vCPUs (Intel Xeon).", "r²SCAN+rVV10 potentials and edges of a bulk crystal in our DFT code, 2 runs (4 to 8 atoms): 6 to 7 s each on 16 vCPUs (AMD EPYC, Intel Xeon).", "HSE06 band edges of a bulk crystal in our DFT code (4 atoms): 9 s on 16 vCPUs (Intel Xeon).", "HSE06 band edges of a bulk crystal in our DFT code (8 atoms): 21 s on 16 vCPUs (AMD EPYC).", "r²SCAN+rVV10 relaxation of a slab in our DFT code, 3 runs (60 to 172 atoms): 71 to 2,378 s each on 16 vCPUs (Intel Xeon).", "r²SCAN+rVV10 single point of a slab in our DFT code, 3 runs (60 to 172 atoms): 34 to 193 s each on 16 vCPUs (Intel Xeon)."]}